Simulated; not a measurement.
{"material": "P2₁/c Ag₂SiS₃(10-1) on Fd-3m Si(111)", "family": "junctions of semiconductors and insulators", "design": {"substrate": "Si", "film": "Ag2SiS3", "fit": 1}, "method": "One abrupt interface between two stoichiometric slabs in vacuum, at 0 K, with the film strained to the substrate. Indices are on the axes of each space group's standard setting. Each crystal was relaxed beforehand in r²SCAN+rVV10 in VASP. The learned potential PET-MAD ranked its faces and endings, and with D3 chose the arrangement, and but for magnetic metals and some other magnets set the film's thinning and inner displacements and each slab's far face, which DFT holds as they are. r²SCAN+rVV10 in our DFT code (PAW, 480 eV, dipole correction) relaxed up to 6 Å on each side of the interface, and the same atoms of each slab alone, for up to three pairs of endings. The values are those of the pair with the highest work of separation less the cost of its two cuts, which is the potential's less what the bare slabs gain in DFT. A bare slab of diamond, Si, Ge or SiC is then run again, as a single point, from parallel and opposed spins on its atoms that lack a fourth neighbour. If that lowers it by over 0.02 J/m², the joined cell is run from the same start. A cell that spin lowers by over 0.005 J/m², and leaves with a force of over 0.3 eV/Å, is relaxed again with it, and each cell's lowest state counts. That is done for the first pair of endings, and for any other that trails it by less than the first's bare slabs gain plus 0.15 J/m², and their ranking then counts each joined cell's gain too. Band edges are those of the unstrained bulk crystals in HSE06, plus any spin–orbit shift, lined up by the atoms' potentials in each slab's middle, and followed to the interface along any field there. The spin–orbit shifts of Ag₂SiS₃ are from r²SCAN in VASP.", "check_against_measurements": {"summary": "The valence offsets were compared with published measurements on 103 pairs, whatever face was measured, and the conduction offsets on 40, many of them derived from measured gaps. They were 0.91 and 0.93 eV off (root mean square). Half of the valence offsets were within 0.38 eV, but 19 missed by over 1 eV, and the worst by 3.9 eV. Sorted afterwards, those with a face that is said to be made neutral by a partly filled plane, or with a warning of a field, did no better than predicting no change, and those with a gap of over 6 eV were about 1.2 eV off. The work and the dipole are unchecked. About a fifth of the library was added after this comparison: most of its magnets, ordered alloys and semimetals, every crystal of over 24 atoms, and those with Pr, Nd or a noble gas.", "properties": {"valence offset": {"bar": "missed, with a mean error in a change of 0.92 eV, against a bar of 0.35 and 1.76 for predicting no change", "least_change_taken_as_resolved": "0.95 eV"}, "conduction offset": {"bar": "missed, with a mean error in a change of 0.70 eV, against a bar of 0.35 and 1.42 for predicting no change", "least_change_taken_as_resolved": "0.95 eV"}}}, "known_limit": "Our DFT code often warns that a k-mesh, which is shifted off Γ, lacks the crystal's symmetry. For 107 bulk crystals with that warning, the HSE06 gaps were within 0.1 eV of VASP's. Its effect on the slabs is untested.", "warnings": ["Nothing tests how far the two crystals would react in time, or whether this interface could be grown. Other faces, endings or oxygen contents can give very different values."], "caution": "Some of these results are doubtful; see the notes after them.", "substrate": {"formula": "Si", "space_group": "Fd-3m", "lattice_lengths_A": [5.431, 5.431, 5.431], "face": "(111)", "cells_in_the_ending": 1, "outer_planes_before_relaxing": "Si, Si at 0.8 Å", "hse06_gap_eV": 1.12, "r2scan_rvv10_gap_without_spin_orbit_coupling_eV": 0.72, "spin_orbit_coupling_included": false, "bare_ionisation_energy_eV": 5.17, "bare_electron_affinity_eV": 4.06}, "film": {"formula": "Ag2SiS3", "space_group": "P2_1/c", "lattice_lengths_A": [6.587, 6.612, 13.043], "face": "(10-1)", "cells_in_the_ending": 1, "outer_planes_before_relaxing": "Ag, S₂ at 0.7 Å, SiS at 1.4 Å, Ag₂ at 2.5 Å (the cut goes through a plane of S₃, and leaves it partly filled, with S₂)", "on_the_relaxed_bare_face": "each element's outermost atom lies at a depth of 0.0 Å for S, 0.1 Å for Ag and 0.8 Å for Si", "note": "The lattice lengths are the unstrained crystal's, and the bare levels the strained film's.", "hse06_gap_eV": 2.51, "r2scan_rvv10_gap_without_spin_orbit_coupling_eV": 1.82, "spin_orbit_coupling_included": true, "bare_ionisation_energy_eV": 6.55, "bare_electron_affinity_eV": 4.04}, "fit": "1 cell of Ag₂SiS₃(10-1) on 6 of Si(111), with [010] along [1-21], in 76.6 Å² and 174 atoms; the film is strained by +0.6% and −0.2% in the plane and −0.2% along its normal", "values": {"valence_offset_eV": -1.4, "conduction_offset_eV": -0.01, "work_of_separation_J_per_m2": 1.55, "shortest_distance_across_A": 2.2, "interface_dipole_eV": -0.03, "alignment": "between types I and II, as the two conduction edges are nearly level"}, "standard_errors": {}, "definitions": {"valence_offset_eV": "The film's valence edge less the substrate's.", "conduction_offset_eV": "The film's conduction edge less the substrate's.", "work_of_separation_J_per_m2": "The energy to part the interface into two relaxed slabs, with the film still strained.", "shortest_distance_across_A": "The shortest distance between an atom of the substrate and one of the film.", "interface_dipole_eV": "How far joining raises the film's levels against the substrate's, from where a common vacuum level puts them."}, "search": ["the learned potential PET-MAD, with D3's dispersion, relaxed 32 placings, and has a work of separation of 1.56 J/m² for this one", "Si ends, before relaxing and in one cell of its face, in Si, Si at 0.8 Å", "Ag₂SiS₃ ends, before relaxing and in one cell of its face, in Ag, S₂ at 0.7 Å, SiS at 1.4 Å, Ag₂ at 2.5 Å (the cut goes through a plane of S₃, and leaves it partly filled, with S₂)", "the far face of Si, away from the interface, is capped with hydrogen, which the count of atoms includes"], "other_endings": [], "bonding": "shortest distance across 2.20 Å (S–Si, the film's atom first); contacts within 1.17 times their covalent radii and 0.7 Å of both atoms' shortest: S–Si 3.9 per nm² at 2.20–2.34 Å, Ag–Si 3.9 per nm² at 2.41–2.43 Å", "structure": {"cell_A": [[0.0, 6.652, 0.0], [-11.521, 0.0, 0.0], [0.0, 0.0, 60.48]], "symbols": "Si Si Si Si Si Si Si Si Si Si Si Si Si Si Si Si H Si Si Si Si Si Si Si Si Si Si Si Si Si Si Si Si H Si Si Si Si Si Si Si Si Si Si Si Si Si Si Si Si H Si Si Si Si Si Si Si Si Si Si Si Si Si Si Si Si H Si Si Si Si Si Si Si Si Si Si Si Si Si Si Si Si H Si Si Si Si Si Si Si Si Si Si Si Si Si Si Si Si H Ag S S S Si Ag Ag Ag Si S S S S S S Si Ag Ag Ag Ag Si S S S S S S Si Ag Ag Ag Ag Si S S S S S S Si Ag Ag Ag Ag Si S S S S S S Si Ag Ag Ag Ag Si S S S S S S Si Ag Ag Ag Si S S S Ag", "substrate_atoms": 102, "positions_from_the_learned_potential_A": [[-7.67, 0.0, 8.86], [-5.75, 1.11, 9.62], [-5.75, 1.11, 11.97], [-7.67, 2.22, 12.75], [-7.68, 2.22, 15.09], [-7.68, -0.0, 15.88], [-7.68, -0.0, 18.23], [-5.76, 1.11, 19.01], [-5.76, 1.11, 21.36], [-7.68, 2.22, 22.15], [-7.68, 2.22, 24.5], [-7.68, -0.0, 25.28], [-7.7, 6.64, 27.63], [-5.79, 1.11, 28.38], [-5.9, 1.15, 30.72], [-7.75, 2.21, 31.74], [-7.67, 0.01, 7.37], [-9.59, 3.33, 8.86], [-7.67, 4.44, 9.62], [-7.67, 4.44, 11.97], [-9.59, 5.55, 12.75], [-9.6, 5.54, 15.09], [-9.6, 3.33, 15.88], [-9.6, 3.33, 18.23], [-7.68, 4.43, 19.01], [-7.68, 4.43, 21.36], [-9.6, 5.54, 22.15], [-9.6, 5.54, 24.5], [-9.6, 3.33, 25.28], [-9.62, 3.33, 27.64], [-7.7, 4.42, 28.44], [-7.76, 4.39, 30.8], [-9.59, 5.6, 31.67], [-9.59, 3.33, 7.37], [-3.83, 0.0, 8.86], [-1.91, 1.11, 9.62], [-1.91, 1.11, 11.97], [-3.83, 2.22, 12.75], [-3.84, 2.22, 15.09], [-3.84, -0.0, 15.88], [-3.84, -0.0, 18.23], [-1.92, 1.11, 19.01], [-1.92, 1.11, 21.36], [-3.84, 2.22, 22.15], [-3.84, 2.22, 24.5], [-3.84, -0.0, 25.28], [-3.85, 0.01, 27.63], [-1.91, 1.11, 28.41], [-1.85, 1.15, 30.76], [-3.89, 2.19, 31.33], [-3.83, 0.01, 7.37], [-5.75, 3.33, 8.86], [-3.83, 4.44, 9.62], [-3.83, 4.44, 11.97], [-5.75, 5.55, 12.75], [-5.76, 5.54, 15.09], [-5.76, 3.33, 15.88], [-5.76, 3.33, 18.23], [-3.84, 4.43, 19.01], [-3.84, 4.43, 21.36], [-5.76, 5.54, 22.15], [-5.76, 5.54, 24.5], [-5.76, 3.33, 25.28], [-5.79, 3.33, 27.62], [-3.85, 4.41, 28.35], [-3.86, 4.45, 30.68], [-5.8, 5.55, 31.38], [-5.75, 3.33, 7.37], [-11.51, 0.0, 8.86], [-9.59, 1.11, 9.62], [-9.59, 1.11, 11.97], [-11.51, 2.22, 12.75], [-0.0, 2.22, 15.09], [-11.52, -0.0, 15.88], [-11.52, -0.0, 18.23], [-9.6, 1.11, 19.01], [-9.6, 1.11, 21.36], [0.0, 2.22, 22.15], [0.0, 2.22, 24.5], [-11.52, -0.0, 25.28], [-11.51, 6.63, 27.65], [-9.61, 1.11, 28.42], [-9.61, 1.12, 30.76], [-11.48, 2.18, 31.74], [-11.51, 0.01, 7.37], [-1.91, 3.33, 8.86], [-11.51, 4.44, 9.62], [-11.51, 4.44, 11.97], [-1.91, 5.55, 12.75], [-1.92, 5.54, 15.09], [-1.92, 3.33, 15.88], [-1.92, 3.33, 18.23], [-0.0, 4.43, 19.01], [-0.0, 4.43, 21.36], [-1.92, 5.54, 22.15], [-1.92, 5.54, 24.5], [-1.92, 3.33, 25.28], [-1.9, 3.33, 27.63], [-11.52, 4.43, 28.51], [-11.47, 4.4, 30.91], [-1.94, 5.55, 31.45], [-1.91, 3.33, 7.37], [-11.49, 1.05, 52.97], [-0.95, 3.25, 53.03], [-9.0, 2.6, 53.11], [-10.08, 5.84, 52.43], [-10.55, 3.69, 52.31], [-7.99, 1.73, 51.06], [-1.45, 2.17, 50.71], [-6.16, 5.88, 49.98], [-10.33, 5.86, 50.28], [-10.6, 3.74, 50.08], [-6.41, 3.38, 49.9], [-3.03, 3.86, 49.73], [-0.51, 0.2, 49.52], [-8.58, 6.58, 49.32], [-4.33, 0.62, 49.08], [-4.61, 2.79, 48.97], [-9.31, 2.22, 48.55], [-1.85, 5.19, 47.95], [-7.35, 4.63, 47.76], [-0.04, 0.94, 47.12], [-4.56, 0.66, 46.89], [-4.82, 2.81, 46.78], [-0.56, 3.35, 46.57], [-8.58, 3.0, 46.34], [-6.26, 6.31, 46.21], [-2.77, 0.05, 45.99], [-10.0, 6.14, 45.78], [-10.3, 3.98, 45.66], [-3.29, 4.3, 45.44], [-7.38, 1.45, 44.68], [-1.56, 1.9, 44.59], [-5.65, 5.71, 43.84], [-10.16, 6.03, 43.61], [-10.45, 3.87, 43.49], [-6.17, 3.31, 43.29], [-2.67, 3.7, 43.07], [-0.36, 0.36, 42.93], [-8.38, 0.01, 42.7], [-4.11, 0.55, 42.49], [-4.38, 2.7, 42.38], [-8.89, 2.42, 42.16], [-1.49, 5.24, 41.39], [-7.17, 4.78, 41.32], [-11.28, 0.94, 40.55], [-4.29, 0.66, 40.32], [-4.55, 2.81, 40.21], [-0.28, 3.35, 40.0], [-8.3, 3.0, 39.77], [-5.98, 6.31, 39.64], [-2.49, 0.05, 39.42], [-9.72, 6.14, 39.21], [-10.02, 3.98, 39.09], [-3.01, 4.3, 38.87], [-6.99, 1.56, 38.17], [-1.14, 1.85, 38.15], [-6.02, 5.33, 37.32], [-9.82, 6.03, 37.06], [-10.11, 3.91, 36.91], [-6.16, 3.07, 36.19], [-2.57, 3.26, 36.55], [-11.42, 0.57, 36.33], [-8.04, 0.03, 36.17], [-4.1, 0.2, 36.16], [-4.27, 2.35, 35.78], [-8.99, 6.12, 33.94], [-1.74, 5.61, 36.57], [-7.59, 2.06, 34.17], [-3.93, 6.5, 34.05], [-3.68, 1.96, 33.59], [-5.73, 5.54, 33.57], [-2.15, 5.45, 33.64], [-11.23, 1.46, 34.04]], "relaxed_positions_A": [[-7.67, 0.0, 8.86], [-5.75, 1.11, 9.62], [-5.75, 1.11, 11.97], [-7.67, 2.22, 12.75], [-7.68, 2.22, 15.09], [-7.68, 0.0, 15.88], [-7.68, 0.0, 18.23], [-5.76, 1.11, 19.01], [-5.76, 1.11, 21.36], [-7.68, 2.22, 22.15], [-7.68, 2.22, 24.5], [-7.68, 0.0, 25.28], [-7.71, 6.65, 27.63], [-5.78, 1.12, 28.39], [-5.91, 1.16, 30.74], [-7.76, 2.23, 31.73], [-7.67, 0.01, 7.37], [-9.59, 3.33, 8.86], [-7.67, 4.44, 9.62], [-7.67, 4.44, 11.97], [-9.59, 5.55, 12.75], [-9.6, 5.54, 15.09], [-9.6, 3.33, 15.88], [-9.6, 3.33, 18.23], [-7.68, 4.43, 19.01], [-7.68, 4.43, 21.36], [-9.6, 5.54, 22.15], [-9.6, 5.54, 24.5], [-9.6, 3.33, 25.28], [-9.61, 3.34, 27.64], [-7.7, 4.44, 28.45], [-7.77, 4.41, 30.81], [-9.59, 5.62, 31.69], [-9.59, 3.33, 7.37], [-3.83, 0.0, 8.86], [-1.91, 1.11, 9.62], [-1.91, 1.11, 11.97], [-3.83, 2.22, 12.75], [-3.84, 2.22, 15.09], [-3.84, 0.0, 15.88], [-3.84, 0.0, 18.23], [-1.92, 1.11, 19.01], [-1.92, 1.11, 21.36], [-3.84, 2.22, 22.15], [-3.84, 2.22, 24.5], [-3.84, 0.0, 25.28], [-3.85, 0.02, 27.64], [-1.91, 1.11, 28.41], [-1.84, 1.16, 30.78], [-3.89, 2.2, 31.32], [-3.83, 0.01, 7.37], [-5.75, 3.33, 8.86], [-3.83, 4.44, 9.62], [-3.83, 4.44, 11.97], [-5.75, 5.55, 12.75], [-5.76, 5.54, 15.09], [-5.76, 3.33, 15.88], [-5.76, 3.33, 18.23], [-3.84, 4.43, 19.01], [-3.84, 4.43, 21.36], [-5.76, 5.54, 22.15], [-5.76, 5.54, 24.5], [-5.76, 3.33, 25.28], [-5.79, 3.34, 27.62], [-3.85, 4.43, 28.35], [-3.86, 4.46, 30.69], [-5.81, 5.56, 31.39], [-5.75, 3.33, 7.37], [-11.51, 0.0, 8.86], [-9.59, 1.11, 9.62], [-9.59, 1.11, 11.97], [-11.51, 2.22, 12.75], [0.0, 2.22, 15.09], [-11.52, 0.0, 15.88], [-11.52, 0.0, 18.23], [-9.6, 1.11, 19.01], [-9.6, 1.11, 21.36], [0.0, 2.22, 22.15], [0.0, 2.22, 24.5], [-11.52, 0.0, 25.28], [-11.51, 6.64, 27.65], [-9.6, 1.13, 28.43], [-9.62, 1.13, 30.77], [-11.48, 2.2, 31.75], [-11.51, 0.01, 7.37], [-1.91, 3.33, 8.86], [-11.51, 4.44, 9.62], [-11.51, 4.44, 11.97], [-1.91, 5.55, 12.75], [-1.92, 5.54, 15.09], [-1.92, 3.33, 15.88], [-1.92, 3.33, 18.23], [0.0, 4.43, 19.01], [0.0, 4.43, 21.36], [-1.92, 5.54, 22.15], [-1.92, 5.54, 24.5], [-1.92, 3.33, 25.28], [-1.89, 3.34, 27.64], [-11.51, 4.44, 28.51], [-11.46, 4.41, 30.91], [-1.93, 5.55, 31.44], [-1.91, 3.33, 7.37], [-11.5, 1.0, 53.0], [-0.97, 3.21, 53.06], [-9.01, 2.55, 53.14], [-10.09, 5.79, 52.46], [-10.57, 3.64, 52.34], [-8.0, 1.68, 51.09], [-1.46, 2.12, 50.74], [-6.18, 5.84, 50.0], [-10.34, 5.81, 50.31], [-10.61, 3.69, 50.1], [-6.42, 3.33, 49.93], [-3.04, 3.81, 49.76], [-0.53, 0.15, 49.55], [-8.6, 6.53, 49.35], [-4.35, 0.57, 49.11], [-4.63, 2.74, 49.0], [-9.32, 2.17, 48.58], [-1.86, 5.14, 47.97], [-7.36, 4.58, 47.79], [-0.05, 0.9, 47.15], [-4.58, 0.61, 46.92], [-4.84, 2.76, 46.81], [-0.57, 3.31, 46.6], [-8.59, 2.95, 46.37], [-6.28, 6.26, 46.24], [-2.78, 0.0, 46.02], [-10.01, 6.09, 45.81], [-10.31, 3.93, 45.69], [-3.3, 4.25, 45.47], [-7.4, 1.41, 44.71], [-1.57, 1.86, 44.62], [-5.66, 5.66, 43.86], [-10.17, 5.98, 43.64], [-10.47, 3.83, 43.52], [-6.18, 3.26, 43.31], [-2.69, 3.65, 43.09], [-0.37, 0.32, 42.96], [-8.4, -0.04, 42.73], [-4.12, 0.5, 42.52], [-4.39, 2.65, 42.41], [-8.9, 2.37, 42.18], [-1.5, 5.19, 41.42], [-7.19, 4.73, 41.35], [-11.3, 0.9, 40.58], [-4.3, 0.61, 40.35], [-4.56, 2.76, 40.24], [-0.29, 3.31, 40.03], [-8.32, 2.95, 39.8], [-6.0, 6.26, 39.66], [-2.5, 0.0, 39.45], [-9.74, 6.09, 39.24], [-10.03, 3.93, 39.12], [-3.03, 4.25, 38.89], [-7.01, 1.53, 38.16], [-1.12, 1.76, 38.15], [-5.99, 5.32, 37.28], [-9.81, 5.98, 37.07], [-10.12, 3.86, 36.94], [-6.15, 3.03, 36.22], [-2.57, 3.22, 36.63], [-11.41, 0.52, 36.34], [-8.02, -0.01, 36.22], [-4.05, 0.16, 36.19], [-4.25, 2.31, 35.79], [-8.92, 6.17, 33.94], [-1.63, 5.48, 36.44], [-7.54, 2.18, 34.15], [-3.92, 6.48, 34.06], [-3.65, 1.94, 33.63], [-5.76, 5.57, 33.6], [-2.15, 5.41, 33.65], [-11.19, 1.42, 34.02]], "largest_force_eV_per_A": 0.018}, "spins_of_the_dangling_bonds": ["from a start with opposed spins, and in our DFT code's spheres, the 6 atoms with dangling bonds on Si's joining face keep 0.23 µB, of both signs, when it's bare, and next to none in the joined cell", "spin on the dangling bonds of its joining face lowers Si's bare slab by 0.21 J/m², once it's relaxed again", "starting the dangling bonds with spin lowers the joined cell by next to nothing"], "notes_on_the_results": {"warnings": ["Alone, the slab of Si isn't fully reconstructed, and only its spins keep states out of the depths of its gap. Its bare levels, the dipole and the work may therefore be far from a real surface's, and so may the line-up where the crystals hardly bond.", "Ag₂SiS₃'s bare levels, and so the dipole, are those of its partly filled plane, and may be far from a real surface's. So may the line-up, where the crystals hardly bond.", "The joined cell has rearranged, moving an atom of Ag in Ag₂SiS₃ by 4.5 Å, and another search could end elsewhere.", "The crystals have begun to react or mix, and the values include that. These atoms have lost at least half of their shortest bonds to their own crystal, and are bonded to the other: 1 Ag of Ag₂SiS₃ (from S to Si).", "The dangling bonds' spins were started only in the collinear ways that the method names, on structures that were found without them. r²SCAN often favours magnetism too much, and the real face may have none."]}, "run_times": ["structure search with the learned potential PET-MAD and D3 (174 atoms): 394 s on 16 vCPUs (Intel Xeon).", "r²SCAN+rVV10 potentials and edges of a bulk crystal in our DFT code, 2 runs (2 to 24 atoms): 5 to 13 s each on 16 vCPUs (AMD EPYC, Intel Xeon).", "HSE06 band edges of a bulk crystal in our DFT code (2 atoms): 6 s on 16 vCPUs (Intel Xeon).", "HSE06 band edges of a bulk crystal in our DFT code (24 atoms): 30 s on 60 vCPUs (AMD EPYC).", "r²SCAN+rVV10 relaxation of a slab in our DFT code, 3 runs (72 to 174 atoms): 80 to 466 s each on 16 vCPUs (AMD EPYC).", "r²SCAN+rVV10 single point of a slab in our DFT code, 3 runs (72 to 174 atoms): 30 to 196 s each on 16 vCPUs (AMD EPYC, Intel Xeon).", "r²SCAN+rVV10 single point of a slab, from further starts of its spins, in our DFT code, 4 runs (102 to 174 atoms): 56 to 592 s each on 16 vCPUs (AMD EPYC, Intel Xeon).", "r²SCAN+rVV10 relaxation of a slab, from further starts of its spins, in our DFT code (102 atoms): 977 s on 16 vCPUs (Intel Xeon).", "HSE06 band edges of Si, at listed points and over the zone, in our DFT code (2 atoms): 7 s on 16 vCPUs (AMD EPYC).", "HSE06 band edges of Ag₂SiS₃, at listed points and over the zone, in our DFT code (24 atoms): 25 s on 16 vCPUs (AMD EPYC)."]}